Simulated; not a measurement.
{"formula": "TlLaW2O8", "space_group": "C2/m", "property": "orbital make-up of the electronic states", "method": {"name": "r²SCAN, with Löwdin's projections of the states", "program": "our DFT code", "known_error": "In our tests on 61 crystals, our DFT code and VASP agreed within 0.05 eV on a centre and 1 point on a share nine times in ten, but another choice of orbitals often changes a share by 10 to 60% of itself, and typically moves a centre by 0.1 eV, or by 0.3 for an early metal's d and 0.7 for a metal's p."}, "notes": ["Our DFT code projects the states on free atoms' orbitals, made orthogonal by Löwdin's method, and our own script averages over energy, so counts and shares are approximate.", "A shell's centre is the mean energy of the middle 80% of its filled states, over all its element's atoms, and its marks are the means around their 10% and 90% points. Its count includes its share of the bonds, so a formally empty shell has one too.", "What a shell has below the lowest energy that is counted, as in the 2s bands of N, O and F, is left out, so its count can be short.", "Energies are from the valence-band top, and states are counted down to −12 eV, or −17 for Tl 6s. A shell may have gaps between its marks, so its centre is a mean and needn't be a level. Weight in a distant band can pull a mark far out, and the centre too.", "The shares of the highest filled and the lowest empty state are means over any states that are degenerate with them. Those within 0.3 eV can differ, since a flatter band nearby can outweigh that state.", "The rest of the states lies in shells that aren't named, such as most elements' outer s, or in no orbital, as between the atoms. Most metals' empty p shells aren't projected on, so their neighbours' counts and shares take in part of that weight.", "The d shell of La is wide enough to take in part of the neighbours' states, so its weight in the filled states can be too high.", "The f shell of La is empty in the free atom, so its count is mixed in from other states, and its weight in the filled states depends much on the projection.", "r²SCAN puts the empty f levels of La too low, so their share of the lowest empty states can be too high.", "These states are calculated without spin–orbit coupling, which would split Tl 6p and W 5d.", "The remaining notes are on the crystal's structure and ground state.", "In a wide-gap oxide of Ti, V, Nb, Ta, Mo or W, the gap in r²SCAN is typically 0 to 15% below the measured edge of absorption, by our tests."], "values": {"filled_shells": {"Tl 6s": {"electrons_per_atom": 1.9, "centre_eV": -2.53, "lower_mark_eV": -5.6, "upper_mark_eV": -0.2}, "Tl 6p": {"electrons_per_atom": 0.5, "centre_eV": -3.2, "lower_mark_eV": -5.4, "upper_mark_eV": -1.1}, "La 5d": {"electrons_per_atom": 1.0, "centre_eV": -3.67, "lower_mark_eV": -5.6, "upper_mark_eV": -1.6}, "La 4f": {"electrons_per_atom": 0.2, "centre_eV": -2.59, "lower_mark_eV": -4.7, "upper_mark_eV": -1.2}, "W 5d": {"electrons_per_atom": 3.1, "centre_eV": -4.58, "lower_mark_eV": -5.8, "upper_mark_eV": -2.9}, "O 2p": {"electrons_per_atom": 4.8, "centre_eV": -2.85, "lower_mark_eV": -5.3, "upper_mark_eV": -1.2}}, "shares_within_0.3_eV_of_the_valence_band_top_percent": {"O 2p": 55, "Tl 6s": 39, "W 5d": 2, "La 5d": 1, "Tl 6p": 1, "the rest": 2}, "shares_within_0.3_eV_of_the_conduction_band_bottom_percent": {"W 5d": 58, "O 2p": 24, "La 5d": 6, "Tl 6p": 4, "La 4f": 4, "the rest": 3}, "shares_of_the_highest_filled_state_percent": {"O 2p": 55, "Tl 6s": 40, "W 5d": 2, "the rest": 2}, "shares_of_the_lowest_empty_state_percent": {"W 5d": 51, "O 2p": 26, "Tl 6p": 10, "La 5d": 6, "La 4f": 4, "the rest": 3}}, "structure": {"cell": {"a": 10.297, "b": 11.002, "c": 7.673, "beta": 125.9}, "sites": [["Tl", "4i", 0.1867, 0, 0.5295], ["La", "4g", 0, 0.1968, 0], ["W", "4h", 0, 0.3365, 0.5], ["W", "4i", 0.3032, 0, 0.0664], ["O", "4i", 0.0834, 0, 0.91], ["O", "4i", 0.4825, 0, 0.6534], ["O", "8j", 0.0449, 0.2396, 0.3575], ["O", "8j", 0.1657, 0.3745, 0.0514], ["O", "8j", 0.2155, 0.3754, 0.7311]], "relaxed_in": "r²SCAN", "starting_structure": "a guess, made by putting other elements into another crystal's structure, and relaxing or resizing it with learned potentials"}, "ground_state": {"method": "r²SCAN", "program": "our DFT code", "energy_above_hull_meV_per_atom": 0, "magnetic_order": "none"}, "run_times": {"this_property": ["Our DFT code, r²SCAN single point with density of states (24 atoms, 4×4×4 k-mesh, 9×9×9 k-mesh for the density of states): 53 s on 16 vCPUs (AMD EPYC)."]}}